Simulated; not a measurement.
{"film": "amorphous InGaZnO₄ of low density (5.24 g/cm³)", "defect": "one added F", "series": "Added F atoms in amorphous InGaZnO₄ of low density (5.24 g/cm³), from site to site", "method": "Plane-wave PAW DFT in our DFT code, at the one k-point (¼, ¼, ¼) and at the film's own fixed lattice. r²SCAN found the structures, with the middle of a smooth cutoff at 330 eV in the searches and then at 540 eV. HSE06, DD-PBE0 and HISS are single points at those structures, at 510 eV. DD-PBE0 has 1/ε∞ = 0.307 of exact exchange, by the film's calculated ε∞, and HISS is a double range-separated hybrid. An even number of electrons was relaxed without spin, and then tested for a lower magnetic state in r²SCAN, but not in the hybrids. \"HSE06, relaxed\" is no single point, but has each structure converged again in HSE06. At each charge DFT relaxed starting structures about the site. Where a first round of those gave a form of the wanted sort, with an even number of electrons, a learned potential proposed more. The lowest form of that sort was taken, which needn't be the lowest in the cell. Where hops were searched, it then settled, step by step, into any lower minimum that it reaches with its charge kept, either over less than 0.2 eV or, if that minimum is no hop away, by a way no higher than its lowest hop. The film wasn't annealed about it. Only the ion F⁻ was searched, between the film's atoms or in the place of an O that it pushes out. The first starts lay within about 3.5 Å of the chosen O, and were followed wherever they relaxed to. A hop moves the defect by over 1.5 Å, or changes which anions are bonded to each other. It keeps its charge all the way, and in r²SCAN has a barrier back of at least 0.15 eV. Ways on which the charge leaves for a band weren't aimed at, and don't count. A move of under 2.5 Å counts only if the ion both loses a metal and gains one. Changing places with an O was hardly searched. A hop may only cross the void that it's in, and leaving that can take several times as much, so the lowest doesn't show how mobile it is. A hop's barrier is r²SCAN's highest saddle over the start, with no zero-point energy or correction for images. Where it has several, those within 0.1 eV of that one were tested too, and some lower ones, as where its prefactor is large. Its rate adds the waiting time over any of them that lengthens the wait by a quarter or more in some method. An untested one may still be the slowest. A rate is along that one way, and counts no time in any minimum but the start. A hop's end may fall further. A single hop may be undone, so these aren't the activation energies of diffusion. Climbing-image nudged elastic bands (NEBs) ran towards the likeliest neighbouring minima. A saddle was sought at each hump, and any that converged was relaxed down both sides, until saddles, or NEBs with no hump, joined the two ends, or a few rounds had run. The lowest hops found are given, with each sort of end in turn. Rates are from harmonic transition-state theory with quantum modes and no thermal expansion, times Skodje and Truhlar's tunnelling factor for a parabolic barrier. A prefactor is one saddle's rate divided by exp(−barrier/kT), so it includes the zero-point energy, which the barrier leaves out. Every method's rate has r²SCAN's prefactor, in which any other mode within 15 cm⁻¹ of zero counts as 15. The modes are the whole cell's, at the lower cutoff. Structures and charges are r²SCAN's. A way that was still unjoined after a few rounds of NEBs was dropped, unless those put it under every joined hop, in which case more were run. In, Ga and Zn count as bonded to O, F or N within 2.65, 2.35 and 2.5 Å, and to Cl within 0.35 more. Two anions are bonded within 2.1 Å, or 2.3 with Cl. A metal's count of O leaves out an added O₂. Its bond to O is broken or made if it passes that length by 0.15 Å on both sides.", "film's_making": "The film is modelled by 8 cubic, periodic and stoichiometric cells of 168 atoms, with no surface and no hydrogen of their own. A learned potential cooled each from a melt, at 10 K/ps from 1,900 to 700 K, in a swollen box that it then released, which left it less dense, with wider voids. r²SCAN relaxed the cells to zero pressure, though a cube keeps a shear stress of about 1 GPa, and aged them: it put a vacancy (neutral, and +2) or a proton at each O, or a hydride beside each metal atom, relaxed, undid that and relaxed again, and kept any form that was over 0.04 eV lower with no O–O or metal–metal bond. A wider search can still find lower ones. A sputtered or ALD film isn't made so, and its structure may differ.", "known_errors": "At 14 sites of seven such defects in two compositions, r²SCAN's search was repeated with about twice the starts and paths. Two, of F and Cl in an O's place, found lower starts and hadn't ended. Of the others' 14 lowest barriers, eight stayed within 0.05 eV, and six fell, by 3 to 23%, so a lower hop is often missed. Converged again in cells four times as large, in r²SCAN at the lower cutoff, 13 barriers moved by 0.06 eV (root mean square; 4% of their mean), and one of them by about 20%. Another, which moves 26 atoms, didn't converge there. At the same structures, 94 r²SCAN barriers, none of them O₂'s, differed in VASP by 0.05 eV (root mean square; 4% of their mean), and the oxide ion's by 9%. Against the RPA at the same structures, 131 barriers of F, Cl, N₂ and the oxide ion differed by 8% in r²SCAN, 4% in HSE06, 5% in DD-PBE0 and 14% in HISS (root mean squares, over their mean of 1.3 eV). These defects' prefactors weren't tested, and nor was the harmonic approximation.", "lab_check": "We know of no measured barrier or rate that is surely this defect's, so these values are unchecked.", "cell": {"atoms": "In24 Ga24 Zn24 O96", "side_Å": 13.49, "film's_density_g/cm³": 5.24}, "site": "cell 6, site 94, an O that was chosen at random, apart from its cell's others", "charges": [{"charge": "−1", "start": {"it_is": "a fluoride ion", "its_anions": [{"atom": "F", "its_metals_(and_how_many_O_each_has)": "Ga at 1.85 Å (3 O), Zn at 2.17 Å (4 O)", "Bader_charge_e": -0.8}]}, "search": "21 relaxations at neighbouring places, 17 NEBs and 23 saddles, some of which may be the same", "hops": [{"hop": "F moves to another place", "its_move_Å": 3.63, "its_metals": {"kept": "Ga", "lost": "Zn", "gained": "InGa"}, "saddles_on_the_way": 1, "film's_change": {"furthest_move": "F by 3.63 Å", "move_over_0.5_Å": "1 F, 3 O, 1 In, 2 Ga and 1 Zn", "bonds_broken": "2 In–O and 1 Ga–O", "bonds_made": "1 In–O, 1 Ga–O and 1 Zn–O"}, "saddle": {"its_unstable_mode_moves_most": "F", "its_anions": [{"atom": "F", "its_metals_(and_how_many_O_each_has)": "Ga at 2.03 Å (4 O), Ga at 2.15 Å (4 O), In at 2.44 Å (6 O)", "Bader_charge_e": -0.83}], "atoms_within_3.5_Å_of_the_moving_F_xyz": "F 0.00 0.00 0.00; Ga -0.71 -1.90 0.09; Ga -1.23 0.79 1.57; O 0.10 -1.63 -1.65; O -1.00 -1.25 1.83; In 1.71 -0.12 -1.73; O 1.62 1.86 -0.48; O -1.85 1.85 0.25; O 0.37 1.17 2.38; In -1.74 -0.24 -2.11; Ga 1.88 1.55 1.39; Zn -0.27 2.84 -0.13; O 0.13 0.76 -2.90; Zn 0.96 -0.80 2.77; O -2.42 -1.88 -0.88; O 2.66 -0.05 1.86; O 3.11 -1.27 -0.72", "imaginary_wavenumber_cm⁻¹": 123}, "end": {"it_is": "a fluoride ion", "its_anions": [{"atom": "F", "its_metals_(and_how_many_O_each_has)": "Ga at 1.94 Å (3 O), In at 2.21 Å (5 O), Ga at 2.24 Å (4 O)", "Bader_charge_e": -0.81}]}, "end_over_the_start_eV": {"r²SCAN": 0.94, "HSE06": 0.96, "DD-PBE0": 0.98, "HISS": 1.0, "HSE06, relaxed": 0.97}, "barrier_eV": {"r²SCAN": 1.73, "HSE06": 1.86, "DD-PBE0": 1.95, "HISS": 2.12, "HSE06, relaxed": 1.87}, "barrier's_range_across_methods": {"eV": 0.39, "percent_of_their_mean": 21}, "zero-point_change_eV": -0.05, "rates": {"100 °C": {"prefactor_THz": 110.0, "log10_of_the_rate_per_second": {"r²SCAN": -9.3, "HSE06": -11.1, "DD-PBE0": -12.2, "HISS": -14.6, "HSE06, relaxed": -11.2}, "range_in_decades": 5.3}, "250 °C": {"prefactor_THz": 92.0, "log10_of_the_rate_per_second": {"r²SCAN": -2.7, "HSE06": -4.0, "DD-PBE0": -4.8, "HISS": -6.5, "HSE06, relaxed": -4.0}, "range_in_decades": 3.8}, "400 °C": {"prefactor_THz": 84.0, "log10_of_the_rate_per_second": {"r²SCAN": 1.0, "HSE06": 0.0, "DD-PBE0": -0.6, "HISS": -2.0, "HSE06, relaxed": -0.1}, "range_in_decades": 2.9}}}, {"hop": "F moves to another place", "its_move_Å": 2.86, "its_metals": {"kept": "Zn", "lost": "Ga", "gained": "Ga"}, "saddles_on_the_way": 1, "film's_change": {"furthest_move": "F by 2.86 Å", "move_over_0.5_Å": "1 F, 2 O and 1 Ga", "bonds_broken": "1 Zn–O", "bonds_made": "1 Ga–O and 2 Zn–O"}, "saddle": {"its_unstable_mode_moves_most": "F", "its_anions": [{"atom": "F", "its_metals_(and_how_many_O_each_has)": "Ga at 1.93 Å (4 O), Zn at 1.94 Å (4 O), Ga at 2.25 Å (4 O)", "Bader_charge_e": -0.81}], "atoms_within_3.5_Å_of_the_moving_F_xyz": "F 0.00 0.00 0.00; Ga 1.66 -0.24 -0.96; Zn -1.54 -0.26 1.16; Ga -0.14 2.16 -0.58; O -1.75 1.69 0.36; O 1.56 1.62 -1.11; O -0.60 -1.99 1.65; O 1.95 -1.81 0.03; O 0.74 -0.56 -2.58; Ga 0.57 -2.92 0.44; O -3.26 -0.61 -0.02", "imaginary_wavenumber_cm⁻¹": 115}, "end": {"it_is": "a fluoride ion", "its_anions": [{"atom": "F", "its_metals_(and_how_many_O_each_has)": "Ga at 1.99 Å (4 O), Zn at 2.06 Å (3 O)", "Bader_charge_e": -0.8}]}, "end_over_the_start_eV": {"r²SCAN": 1.4, "HSE06": 1.45, "DD-PBE0": 1.49, "HISS": 1.6, "HSE06, relaxed": 1.45}, "barrier_eV": {"r²SCAN": 1.76, "HSE06": 1.81, "DD-PBE0": 1.84, "HISS": 1.93, "HSE06, relaxed": 1.81}, "barrier's_range_across_methods": {"eV": 0.18, "percent_of_their_mean": 10}, "zero-point_change_eV": -0.03, "rates": {"100 °C": {"prefactor_THz": 29.0, "log10_of_the_rate_per_second": {"r²SCAN": -10.3, "HSE06": -11.0, "DD-PBE0": -11.4, "HISS": -12.7, "HSE06, relaxed": -11.0}, "range_in_decades": 2.4}, "250 °C": {"prefactor_THz": 27.0, "log10_of_the_rate_per_second": {"r²SCAN": -3.5, "HSE06": -4.0, "DD-PBE0": -4.3, "HISS": -5.2, "HSE06, relaxed": -4.1}, "range_in_decades": 1.7}, "400 °C": {"prefactor_THz": 26.0, "log10_of_the_rate_per_second": {"r²SCAN": 0.3, "HSE06": -0.2, "DD-PBE0": -0.4, "HISS": -1.1, "HSE06, relaxed": -0.2}, "range_in_decades": 1.3}}}], "barriers_of_the_other_hops_that_were_found,_in_r²SCAN_at_the_lower_cutoff_eV": [1.92, 2.04, 2.2]}], "note_on_the_runs": "A run of rough relaxations has up to four, with the time of all and the steps of the longest.", "run_times": ["rough r²SCAN relaxations of a search, in our DFT code, 6 runs (169 atoms): 205 to 1,485 s each on 4 vCPUs (AMD EPYC, Intel Xeon).", "rough r²SCAN bands, with their saddles and descents, in our DFT code, 17 runs (169 atoms): 789 to 6,586 s each on 4 vCPUs (AMD EPYC, Intel Xeon).", "r²SCAN saddle search and single point, in our DFT code, 2 runs (169 atoms): 385 to 796 s each on 8 vCPUs (AMD EPYC, Intel Xeon).", "single points in HSE06, DD-PBE0, HISS, with the search for lower states, in our DFT code, 4 runs (169 atoms): 41 to 50 s each on one H100.", "HSE06 saddle search and single point, in our DFT code, 2 runs (169 atoms): 38 s each on one H100.", "r²SCAN relaxation and single point, in our DFT code, 2 runs (169 atoms): 436 to 680 s each on 8 vCPUs (Intel Xeon).", "HSE06 relaxation and single point, in our DFT code, 2 runs (169 atoms): 25 to 32 s each on one H100.", "the whole cell's rough r²SCAN force constants, by finite differences, in our DFT code, 3 runs (169 atoms): 228 to 246 s each on one H100."]}